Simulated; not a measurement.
{"formula": "RuIr2Sn7", "space_group": "Fmm2", "property": "Bader charges", "method": {"name": "r²SCAN, with Bader's analysis of the density", "program": "our DFT code", "known_error": "In our tests on over 100 crystals, our DFT code's and VASP's mean charges of an element differed by 0.01 e in the median, and by about 0.3 e at most, in perchlorates, where our DFT code's match a calculation with all the electrons."}, "notes": ["Sites are numbered by element in the order of the structure's list, and are given only where an element's atoms differ by 0.05 e or more.", "A Bader charge is not an oxidation state: in a salt it's usually smaller, and in an alloy it also counts how the atoms share the space.", "Our own script averages the atoms' charges, and gives any maximum of the density on a bond between two like atoms of a non-metal or metalloid to those atoms.", "Electrons between the atoms, as in an electride, count as an atom's unless the density has a maximum there.", "The values leave out spin–orbit coupling."], "structure": {"cell": {"a": 9.432, "b": 13.29, "c": 13.302}, "sites": [["Ru", "8c", 0, 0.173, 0], ["Ir", "8c", 0, 0.1702, 0.3431], ["Ir", "8d", 0.1565, 0, 0.673], ["Sn", "8b", 0.25, 0.25, 0.4254], ["Sn", "8c", 0, 0.1246, 0.8001], ["Sn", "8c", 0, 0.1265, 0.5489], ["Sn", "8d", 0.1609, 0, 0.0088], ["Sn", "8d", 0.1642, 0, 0.3366], ["Sn", "16e", 0.1622, 0.1639, 0.171]], "relaxed_in": "r²SCAN", "starting_structure": "a guess, made by putting other elements into another crystal's structure, and relaxing or resizing it with learned potentials"}, "values": {"mean_charges_e": {"Ru": -0.81, "Ir": -1.29, "Sn": 0.49}, "charges_of_unlike_sites_e": {"Sn1": 0.46, "Sn2": 0.52, "Sn3": 0.52, "Sn4": 0.41, "Sn5": 0.54, "Sn6": 0.47}, "mean_basin_volumes_Å3": {"Ru": 19.2, "Ir": 22.5, "Sn": 20.6}}, "ground_state": {"method": "r²SCAN", "program": "our DFT code", "energy_above_hull_meV_per_atom": 0, "magnetic_order": "none"}, "run_times": {"this_property": ["Our DFT code, r²SCAN single point with Bader charges (20 atoms, 6×6×6 k-mesh): 51 s on 16 vCPUs (Intel Xeon)."]}}